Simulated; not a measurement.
{"material": "I4mm BaSrTi₂O₆(100) [perovskite (110)] on F-43m LuNiSb(110)", "family": "junctions of semiconductors and insulators", "design": {"substrate": "LuNiSb", "film": "BaSrTi2O6", "fit": 1}, "method": "One abrupt interface between two stoichiometric slabs in vacuum, at 0 K, with the film strained to the substrate. Indices are on the axes of each space group's standard setting. Each crystal was relaxed beforehand in r²SCAN+rVV10 in VASP. The learned potential PET-MAD ranked its faces and endings, and with D3 chose the arrangement, and but for magnetic metals and some other magnets set the film's thinning and inner displacements and each slab's far face, which DFT holds as they are. r²SCAN+rVV10 in our DFT code (PAW, 480 eV, dipole correction) relaxed up to 6 Å on each side of the interface, and the same atoms of each slab alone, for up to three pairs of endings. The values are those of the pair with the highest work of separation less the cost of its two cuts, which is the potential's less what the bare slabs gain in DFT. Band edges are those of the unstrained bulk crystals in HSE06, plus any spin–orbit shift from r²SCAN in VASP, lined up by the atoms' potentials in each slab's middle, and followed to the interface along any field there.", "check_against_measurements": {"summary": "The valence offsets were compared with published measurements on 103 pairs, whatever face was measured, and the conduction offsets on 40, many of them derived from measured gaps. They were 0.91 and 0.93 eV off (root mean square). Half of the valence offsets were within 0.38 eV, but 19 missed by over 1 eV, and the worst by 3.9 eV. Sorted afterwards, those with a face that is said to be made neutral by a partly filled plane, or with a warning of a field, did no better than predicting no change, and those with a gap of over 6 eV were about 1.2 eV off. The work and the dipole are unchecked. About a fifth of the library was added after this comparison: most of its magnets, ordered alloys and semimetals, every crystal of over 24 atoms, and those with Pr, Nd or a noble gas.", "properties": {"valence offset": {"bar": "missed, with a mean error in a change of 0.92 eV, against a bar of 0.35 and 1.76 for predicting no change", "least_change_taken_as_resolved": "0.95 eV"}, "conduction offset": {"bar": "missed, with a mean error in a change of 0.70 eV, against a bar of 0.35 and 1.42 for predicting no change", "least_change_taken_as_resolved": "0.95 eV"}}}, "known_limit": "Where our DFT code holds a lanthanide's 4f shell in the core, it uses pslibrary's PAW files with an added f projector. That projector was set by agreement with VASP, so a repeat in VASP isn't wholly independent. Our DFT code often warns that a k-mesh, which is shifted off Γ, lacks the crystal's symmetry. For 107 bulk crystals with that warning, the HSE06 gaps were within 0.1 eV of VASP's. Its effect on the slabs is untested.", "warnings": ["The 4f electrons of Lu are held in the core, as for a trivalent atom, by pslibrary's PAW files with an added f projector that was set by agreement with VASP.", "BaSrTi₂O₆ is a small ordered cell, which stands for a crystal whose mixed atoms are usually disordered. Its gap and band edges may differ from a random one's by a few tenths of an eV.", "Nothing tests how far the two crystals would react in time, or whether this interface could be grown. Other faces, endings or oxygen contents can give very different values."], "caution": "Some of these results are doubtful; see the notes after them.", "substrate": {"formula": "LuNiSb", "space_group": "F-43m", "lattice_lengths_A": [6.199, 6.199, 6.199], "face": "(110)", "cells_in_the_ending": 1, "outer_planes_before_relaxing": "LuNiSb, LuNiSb at 2.2 Å", "on_the_relaxed_bare_face": "each element's outermost atom lies at a depth of 0.0 Å for Sb, 0.1 Å for Lu and 0.3 Å for Ni", "hse06_gap_eV": 0.34, "r2scan_rvv10_gap_without_spin_orbit_coupling_eV": 0.32, "spin_orbit_coupling_included": true, "bare_ionisation_energy_eV": 3.82, "bare_electron_affinity_eV": 3.48}, "film": {"formula": "BaSrTi2O6", "space_group": "I4mm", "lattice_lengths_A": [5.577, 5.577, 7.928], "face": "(100)", "cells_in_the_ending": 1, "outer_planes_before_relaxing": "O₂, BaSrTi₂O₂ at 1.4 Å, O₄ at 2.8 Å (the cut goes through a plane of O₄, and leaves it partly filled, with O₂)", "on_the_relaxed_bare_face": "each element's outermost atom lies at a depth of 0.0 Å for O, 0.8 Å for Ba, 1.2 Å for Ti and 1.3 Å for Sr", "note": "The lattice lengths are the unstrained crystal's, and the bare levels the strained film's.", "hse06_gap_eV": 3.31, "r2scan_rvv10_gap_without_spin_orbit_coupling_eV": 2.23, "spin_orbit_coupling_included": true, "bare_ionisation_energy_eV": 7.26, "bare_electron_affinity_eV": 3.95}, "fit": "2 cells of BaSrTi₂O₆(100) on 3 of LuNiSb(110), with [001] along [1-1-2], in 81.5 Å² and 239 atoms; the film is strained by −3.8% and −4.2% in the plane and +2.8% along its normal", "values": {"valence_offset_eV": -3.31, "conduction_offset_eV": -0.35, "work_of_separation_J_per_m2": 1.81, "shortest_distance_across_A": 2.01, "interface_dipole_eV": 0.13, "alignment": "a broken gap (type III), with the lower conduction edge in BaSrTi₂O₆ and the higher valence edge in LuNiSb"}, "standard_errors": {"valence_offset_eV": 0.2, "conduction_offset_eV": 0.2, "interface_dipole_eV": 0.2}, "definitions": {"valence_offset_eV": "The film's valence edge less the substrate's.", "conduction_offset_eV": "The film's conduction edge less the substrate's.", "work_of_separation_J_per_m2": "The energy to part the interface into two relaxed slabs, with the film still strained.", "shortest_distance_across_A": "The shortest distance between an atom of the substrate and one of the film.", "interface_dipole_eV": "How far joining raises the film's levels against the substrate's, from where a common vacuum level puts them.", "standard_errors": "Rough allowances for tied endings, a field in a slab, charge in r²SCAN's bands or a semimetal's gap on the k-mesh. They aren't statistical, and leave out the method's own error."}, "search": ["the learned potential PET-MAD, with D3's dispersion, relaxed 32 placings, and has a work of separation of 1.82 J/m² for this one", "LuNiSb ends, before relaxing and in one cell of its face, in LuNiSb, LuNiSb at 2.2 Å", "BaSrTi₂O₆ ends, before relaxing and in one cell of its face, in O₂, BaSrTi₂O₂ at 1.4 Å, O₄ at 2.8 Å (the cut goes through a plane of O₄, and leaves it partly filled, with O₂)", "BaSrTi₂O₆'s indices are on its ordered cell's axes, and its (100) is the (110) face of its parent perovskite"], "other_endings": [], "bonding": "shortest distance across 2.01 Å (O–Ni, the film's atom first); contacts within 1.17 times their covalent radii and 0.7 Å of both atoms' shortest: O–Ni 2.5 per nm² at 2.01–2.07 Å, O–Lu 7.4 per nm² at 2.07–2.37 Å, Ti–Sb 1.2 per nm² at 3.36 Å, Ba–Sb 2.5 per nm² at 3.51–3.57 Å, Sr–Sb 2.5 per nm² at 3.55–3.58 Å, Sr–Ni 1.2 per nm² at 3.62 Å", "structure": {"cell_A": [[4.383, 6.199, 0.0], [-8.766, 6.199, 0.0], [0.0, 0.0, 57.6]], "symbols": "Lu Ni Sb Lu Ni Sb Lu Ni Sb Lu Ni Sb Lu Ni Sb Lu Ni Sb Lu Ni Sb Lu Ni Sb Lu Ni Sb Lu Ni Sb Lu Ni Sb Lu Ni Sb Lu Ni Sb Lu Ni Sb Lu Ni Sb Lu Ni Sb Lu Ni Sb Lu Ni Sb Lu Ni Sb Lu Ni Sb Lu Ni Sb Lu Ni Sb Lu Ni Sb Lu Ni Sb Lu Ni Sb Lu Ni Sb Lu Ni Sb Lu Ni Sb Lu Ni Sb Lu Ni Sb Lu Ni Sb Lu Ni Sb Lu Ni Sb O O Ba Sr Ti Ti O O O O O O Ba Sr Ti Ti O O O O O O Ba Sr Ti Ti O O O O O O Ba Sr Ti Ti O O O O O O Ba Sr Ti Ti O O O O O O Ba Sr Ti Ti O O O O O O Ba Sr Ti Ti O O O O O O Ba Sr Ti Ti O O O O O O Ba Sr Ti Ti O O O O O O Ba Sr Ti Ti O O O O O O Ba Sr Ti Ti O O O O O O Ba Sr Ti Ti O O O O O O Ba Sr Ti Ti O O O O O O Ba Sr Ti Ti O O O O", "substrate_atoms": 99, "positions_from_the_learned_potential_A": [[-4.38, 6.21, 7.24], [-2.19, 10.8, 7.39], [-4.38, 9.32, 7.16], [-2.19, 9.29, 9.42], [-4.38, 7.73, 9.45], [-2.19, 6.21, 9.43], [-4.38, 6.19, 11.63], [-2.19, 10.85, 11.63], [-4.38, 9.29, 11.63], [-2.19, 9.3, 13.82], [-4.38, 7.75, 13.82], [-2.19, 6.2, 13.82], [-4.38, 12.4, 16.01], [-2.19, 10.85, 16.01], [-4.38, 9.3, 16.01], [-2.19, 9.3, 18.2], [-4.38, 7.75, 18.2], [-2.19, 6.2, 18.2], [-4.38, 6.2, 20.39], [-2.19, 10.85, 20.39], [-4.38, 9.3, 20.39], [-2.19, 9.3, 22.58], [-4.38, 7.75, 22.58], [-2.19, 6.2, 22.58], [-4.41, 6.22, 24.81], [-6.58, 4.66, 24.77], [-4.39, 9.3, 24.79], [-2.19, 9.33, 26.96], [-4.38, 7.77, 27.03], [-2.21, 6.24, 26.91], [-4.06, 6.33, 29.47], [-6.46, 4.64, 29.1], [-4.35, 9.42, 29.25], [0.0, 0.01, 7.24], [2.19, 4.6, 7.39], [-0.0, 3.12, 7.16], [-6.57, 9.29, 9.42], [-0.0, 1.53, 9.45], [-6.57, 6.21, 9.43], [-4.38, 12.39, 11.63], [2.19, 4.65, 11.63], [-0.0, 3.09, 11.63], [-6.57, 9.3, 13.82], [0.0, 1.55, 13.82], [-6.57, 6.2, 13.82], [-0.0, 6.2, 16.01], [2.19, 4.65, 16.01], [0.0, 3.1, 16.01], [-6.57, 9.3, 18.2], [0.0, 1.55, 18.2], [-6.57, 6.2, 18.2], [0.0, 0.0, 20.39], [2.19, 4.65, 20.39], [0.0, 3.1, 20.39], [-6.57, 9.3, 22.58], [-0.0, 1.55, 22.58], [-6.57, 6.2, 22.58], [-8.76, 6.19, 24.81], [2.2, 4.63, 24.79], [0.03, 3.08, 24.77], [2.18, 3.1, 27.04], [0.0, 1.51, 26.99], [-6.54, 6.23, 27.08], [0.05, 0.15, 29.42], [2.18, 4.62, 29.19], [-0.15, 3.13, 29.14], [0.0, 6.21, 7.24], [-2.19, 4.6, 7.39], [-4.38, 3.12, 7.16], [-2.19, 3.09, 9.42], [-0.0, 7.73, 9.45], [2.19, 6.21, 9.43], [-0.0, 6.19, 11.63], [-2.19, 4.65, 11.63], [-0.0, 9.29, 11.63], [-2.19, 3.1, 13.82], [-0.0, 7.75, 13.82], [2.19, 6.2, 13.82], [-4.38, 6.2, 16.01], [-2.19, 4.65, 16.01], [-0.0, 9.3, 16.01], [-2.19, 3.1, 18.2], [-0.0, 7.75, 18.2], [2.19, 6.2, 18.2], [0.0, 6.2, 20.39], [-2.19, 4.65, 20.39], [-0.0, 9.3, 20.39], [-2.19, 3.1, 22.58], [0.0, 7.75, 22.58], [2.19, 6.2, 22.58], [0.02, 6.18, 24.76], [-2.2, 4.66, 24.72], [-0.02, 9.3, 24.73], [-2.19, 3.05, 26.84], [0.01, 7.73, 26.85], [2.21, 6.17, 27.01], [-0.09, 6.23, 29.12], [-2.21, 4.55, 28.87], [-4.32, 3.16, 28.93], [-2.93, 4.09, 50.44], [-3.43, 8.65, 50.44], [1.2, 7.92, 49.62], [-0.99, 4.83, 49.17], [-2.28, 8.06, 49.24], [-4.07, 4.68, 49.24], [-0.99, 9.47, 49.55], [-3.19, 6.38, 49.19], [-3.05, 8.76, 47.75], [-0.87, 7.13, 47.98], [-3.32, 4.0, 47.75], [-5.5, 5.6, 47.97], [-3.18, 6.37, 46.41], [-0.99, 9.47, 46.37], [-2.05, 3.2, 46.46], [0.09, 6.42, 46.45], [-0.99, 4.82, 46.51], [1.17, 7.94, 46.36], [-3.18, 4.06, 44.99], [-5.39, 5.59, 45.03], [-3.18, 8.71, 45.02], [-1.0, 7.14, 44.99], [1.21, 7.91, 43.57], [-0.97, 4.81, 43.58], [-2.05, 7.89, 43.57], [-4.24, 4.8, 43.57], [-1.0, 9.48, 43.57], [-3.23, 6.41, 43.58], [-3.18, 8.71, 42.13], [-1.0, 7.14, 42.16], [-3.18, 4.06, 42.16], [-5.39, 5.59, 42.13], [-3.17, 6.36, 40.71], [-0.97, 9.46, 40.71], [-2.05, 3.24, 40.71], [0.14, 6.34, 40.71], [-1.0, 4.83, 40.71], [1.16, 7.96, 40.71], [-3.18, 4.06, 39.26], [-5.39, 5.59, 39.29], [-3.18, 8.71, 39.29], [-1.0, 7.14, 39.26], [1.21, 7.91, 37.84], [-0.97, 4.81, 37.84], [-2.05, 7.89, 37.84], [-4.24, 4.8, 37.84], [-1.0, 9.48, 37.84], [-3.23, 6.41, 37.84], [-3.16, 8.69, 36.35], [-0.98, 7.12, 36.39], [-3.17, 4.06, 36.35], [-5.38, 5.6, 36.39], [-3.18, 6.35, 35.03], [-1.0, 9.46, 35.03], [-2.04, 3.23, 34.91], [0.14, 6.38, 35.02], [-0.93, 4.8, 34.9], [1.09, 8.01, 34.85], [-3.05, 4.16, 33.31], [-5.35, 5.62, 33.55], [-3.25, 8.62, 33.48], [-1.08, 7.0, 33.52], [1.29, 8.01, 31.89], [-0.88, 4.8, 32.21], [-1.98, 7.79, 32.17], [-4.41, 4.87, 32.19], [-0.97, 9.38, 32.25], [-3.44, 6.51, 31.68], [-1.08, 6.97, 30.81], [-5.46, 5.34, 30.68], [-7.31, 7.19, 50.44], [0.95, 5.55, 50.44], [-3.18, 11.02, 49.62], [-5.37, 7.92, 49.17], [2.1, 4.96, 49.24], [0.31, 1.58, 49.24], [3.39, 6.37, 49.55], [1.19, 3.28, 49.19], [1.34, 5.66, 47.75], [-5.26, 10.23, 47.98], [-7.7, 7.1, 47.75], [-1.12, 2.5, 47.97], [1.2, 3.27, 46.41], [3.4, 6.37, 46.37], [-6.43, 6.3, 46.46], [-4.29, 9.52, 46.45], [-5.38, 7.92, 46.51], [-3.21, 11.04, 46.36], [-7.57, 7.16, 44.99], [-1.0, 2.49, 45.03], [1.2, 5.61, 45.02], [-5.39, 10.24, 44.99], [-3.17, 11.01, 43.57], [-5.35, 7.91, 43.58], [2.33, 4.79, 43.57], [0.14, 1.7, 43.57], [3.38, 6.38, 43.57], [1.16, 3.31, 43.58], [1.2, 5.61, 42.13], [-5.39, 10.24, 42.16], [-7.56, 7.16, 42.16], [-1.0, 2.49, 42.13], [1.21, 3.26, 40.71], [3.41, 6.36, 40.71], [-6.43, 6.34, 40.71], [-4.24, 9.44, 40.71], [-5.38, 7.93, 40.71], [-3.23, 11.05, 40.71], [-7.57, 7.16, 39.26], [-1.0, 2.49, 39.29], [1.2, 5.61, 39.29], [-5.39, 10.24, 39.26], [-3.17, 11.01, 37.84], [-5.35, 7.91, 37.84], [2.33, 4.79, 37.84], [0.14, 1.7, 37.84], [3.38, 6.38, 37.84], [1.16, 3.31, 37.84], [1.24, 5.63, 36.34], [-5.37, 10.24, 36.38], [-7.55, 7.15, 36.41], [-1.01, 2.45, 36.3], [1.22, 3.29, 34.98], [3.41, 6.36, 35.03], [-6.47, 6.36, 35.07], [-4.25, 9.45, 34.96], [-5.4, 7.92, 34.93], [-3.15, 10.99, 34.96], [-7.63, 7.09, 33.59], [-1.03, 2.43, 33.43], [1.31, 5.74, 33.47], [-5.32, 10.32, 33.47], [-3.14, 10.95, 32.18], [-5.42, 7.95, 32.29], [2.25, 4.93, 32.11], [0.32, 1.67, 32.12], [3.51, 6.37, 31.62], [1.25, 3.32, 32.2], [1.24, 5.57, 30.67], [-7.35, 7.17, 30.86]], "relaxed_positions_A": [[-4.38, 6.21, 7.24], [-2.19, 10.8, 7.39], [-4.38, 9.32, 7.16], [-2.19, 9.29, 9.42], [-4.38, 7.73, 9.45], [-2.19, 6.21, 9.43], [-4.38, 6.19, 11.63], [-2.19, 10.85, 11.63], [-4.38, 9.29, 11.63], [-2.19, 9.3, 13.82], [-4.38, 7.75, 13.82], [-2.19, 6.2, 13.82], [-4.38, 12.4, 16.01], [-2.19, 10.85, 16.01], [-4.38, 9.3, 16.01], [-2.19, 9.3, 18.2], [-4.38, 7.75, 18.2], [-2.19, 6.2, 18.2], [-4.38, 6.2, 20.39], [-2.19, 10.85, 20.39], [-4.38, 9.3, 20.39], [-2.19, 9.3, 22.58], [-4.38, 7.75, 22.58], [-2.19, 6.2, 22.58], [-4.41, 6.21, 24.79], [-6.58, 4.66, 24.77], [-4.4, 9.3, 24.78], [-2.23, 9.31, 26.94], [-4.39, 7.75, 27.0], [-2.23, 6.23, 26.91], [-4.09, 6.33, 29.46], [-6.48, 4.62, 29.07], [-4.35, 9.41, 29.23], [0.0, 0.01, 7.24], [2.19, 4.6, 7.39], [-0.0, 3.12, 7.16], [-6.57, 9.29, 9.42], [-0.0, 1.53, 9.45], [-6.57, 6.21, 9.43], [-4.38, 12.39, 11.63], [2.19, 4.65, 11.63], [-0.0, 3.09, 11.63], [-6.57, 9.3, 13.82], [0.0, 1.55, 13.82], [-6.57, 6.2, 13.82], [0.0, 6.2, 16.01], [2.19, 4.65, 16.01], [0.0, 3.1, 16.01], [-6.57, 9.3, 18.2], [0.0, 1.55, 18.2], [-6.57, 6.2, 18.2], [0.0, 0.0, 20.39], [2.19, 4.65, 20.39], [0.0, 3.1, 20.39], [-6.57, 9.3, 22.58], [0.0, 1.55, 22.58], [-6.57, 6.2, 22.58], [-8.76, 6.19, 24.81], [2.2, 4.63, 24.79], [0.04, 3.09, 24.76], [2.19, 3.09, 27.05], [0.01, 1.5, 26.99], [-6.54, 6.21, 27.05], [0.03, 0.14, 29.41], [2.21, 4.6, 29.23], [-0.12, 3.14, 29.13], [0.0, 6.21, 7.24], [-2.19, 4.6, 7.39], [-4.38, 3.12, 7.16], [-2.19, 3.09, 9.42], [-0.0, 7.73, 9.45], [2.19, 6.21, 9.43], [-0.0, 6.19, 11.63], [-2.19, 4.65, 11.63], [-0.0, 9.29, 11.63], [-2.19, 3.1, 13.82], [0.0, 7.75, 13.82], [2.19, 6.2, 13.82], [-4.38, 6.2, 16.01], [-2.19, 4.65, 16.01], [0.0, 9.3, 16.01], [-2.19, 3.1, 18.2], [0.0, 7.75, 18.2], [2.19, 6.2, 18.2], [0.0, 6.2, 20.39], [-2.19, 4.65, 20.39], [0.0, 9.3, 20.39], [-2.19, 3.1, 22.58], [0.0, 7.75, 22.58], [2.19, 6.2, 22.58], [0.02, 6.18, 24.77], [-2.2, 4.67, 24.73], [-0.02, 9.31, 24.73], [-2.17, 3.03, 26.82], [0.01, 7.74, 26.87], [2.22, 6.16, 27.0], [-0.08, 6.21, 29.11], [-2.22, 4.52, 28.85], [-4.35, 3.23, 28.88], [-2.93, 4.09, 50.44], [-3.43, 8.65, 50.44], [1.2, 7.92, 49.61], [-0.99, 4.82, 49.17], [-2.28, 8.06, 49.23], [-4.07, 4.68, 49.24], [-0.99, 9.47, 49.55], [-3.19, 6.37, 49.18], [-3.05, 8.75, 47.75], [-0.87, 7.13, 47.97], [-3.32, 3.99, 47.74], [-5.5, 5.59, 47.96], [-3.18, 6.37, 46.4], [-0.99, 9.46, 46.36], [-2.05, 3.2, 46.46], [0.09, 6.41, 46.45], [-0.99, 4.82, 46.51], [1.17, 7.94, 46.36], [-3.18, 4.05, 44.99], [-5.39, 5.58, 45.02], [-3.18, 8.7, 45.02], [-1.0, 7.13, 44.99], [1.22, 7.91, 43.57], [-0.97, 4.81, 43.57], [-2.05, 7.89, 43.57], [-4.24, 4.79, 43.57], [-1.0, 9.47, 43.57], [-3.23, 6.4, 43.57], [-3.18, 8.7, 42.12], [-1.0, 7.13, 42.15], [-3.18, 4.05, 42.15], [-5.38, 5.58, 42.12], [-3.17, 6.36, 40.7], [-0.97, 9.46, 40.7], [-2.05, 3.24, 40.7], [0.15, 6.34, 40.7], [-1.0, 4.82, 40.7], [1.16, 7.95, 40.71], [-3.18, 4.05, 39.26], [-5.39, 5.58, 39.29], [-3.18, 8.7, 39.29], [-1.0, 7.13, 39.25], [1.22, 7.91, 37.84], [-0.97, 4.81, 37.84], [-2.05, 7.89, 37.84], [-4.24, 4.79, 37.84], [-1.0, 9.47, 37.83], [-3.23, 6.4, 37.84], [-3.16, 8.68, 36.34], [-0.98, 7.11, 36.38], [-3.17, 4.05, 36.35], [-5.37, 5.59, 36.39], [-3.17, 6.35, 35.01], [-1.0, 9.45, 35.02], [-2.05, 3.23, 34.92], [0.14, 6.38, 35.01], [-0.93, 4.8, 34.88], [1.08, 8.01, 34.83], [-3.06, 4.16, 33.29], [-5.34, 5.61, 33.55], [-3.25, 8.6, 33.43], [-1.08, 7.01, 33.48], [1.28, 7.99, 31.89], [-0.88, 4.82, 32.2], [-1.98, 7.8, 32.14], [-4.4, 4.87, 32.18], [-0.98, 9.4, 32.19], [-3.39, 6.45, 31.63], [-1.07, 7.01, 30.74], [-5.48, 5.42, 30.69], [-7.31, 7.19, 50.44], [0.95, 5.55, 50.44], [-3.18, 11.01, 49.61], [-5.37, 7.92, 49.17], [2.1, 4.96, 49.23], [0.31, 1.58, 49.24], [3.39, 6.37, 49.55], [1.19, 3.27, 49.18], [1.34, 5.66, 47.75], [-5.26, 10.22, 47.97], [-7.7, 7.09, 47.74], [-1.12, 2.49, 47.96], [1.2, 3.27, 46.4], [3.4, 6.36, 46.36], [-6.43, 6.3, 46.46], [-4.29, 9.51, 46.45], [-5.38, 7.92, 46.51], [-3.21, 11.04, 46.36], [-7.57, 7.15, 44.99], [-1.0, 2.48, 45.02], [1.2, 5.6, 45.02], [-5.38, 10.23, 44.99], [-3.17, 11.0, 43.57], [-5.35, 7.91, 43.57], [2.33, 4.79, 43.57], [0.15, 1.69, 43.57], [3.39, 6.37, 43.57], [1.16, 3.3, 43.57], [1.2, 5.6, 42.12], [-5.39, 10.23, 42.15], [-7.56, 7.15, 42.15], [-1.0, 2.48, 42.12], [1.22, 3.26, 40.7], [3.41, 6.36, 40.7], [-6.43, 6.34, 40.7], [-4.24, 9.44, 40.7], [-5.38, 7.92, 40.7], [-3.23, 11.05, 40.71], [-7.57, 7.15, 39.26], [-1.0, 2.48, 39.29], [1.2, 5.6, 39.29], [-5.38, 10.23, 39.25], [-3.17, 11.0, 37.84], [-5.35, 7.91, 37.84], [2.33, 4.79, 37.84], [0.15, 1.69, 37.84], [3.39, 6.37, 37.83], [1.16, 3.3, 37.84], [1.24, 5.63, 36.34], [-5.37, 10.23, 36.37], [-7.55, 7.14, 36.41], [-1.01, 2.45, 36.3], [1.22, 3.28, 34.96], [3.41, 6.35, 35.01], [-6.47, 6.35, 35.06], [-4.26, 9.45, 34.96], [-5.41, 7.92, 34.9], [-3.14, 10.98, 34.94], [-7.64, 7.08, 33.57], [-1.03, 2.43, 33.42], [1.3, 5.74, 33.46], [-5.32, 10.33, 33.46], [-3.14, 10.95, 32.15], [-5.44, 7.92, 32.26], [2.26, 4.91, 32.1], [0.29, 1.67, 32.11], [3.49, 6.38, 31.6], [1.25, 3.3, 32.19], [1.21, 5.57, 30.68], [-7.39, 7.18, 30.82]], "largest_force_eV_per_A": 0.053}, "notes_on_the_results": {"warnings": ["The slab of BaSrTi₂O₆ carries a field, by which its levels are put 0.34 eV lower at the interface than in its middle. The values are less sure for that.", "In the slab of BaSrTi₂O₆, the elements' potentials have shifted from the bulk's by amounts that differ by 0.36 eV, and their mean places its edges.", "BaSrTi₂O₆'s bare levels, and so the dipole, are those of its partly filled plane, and may be far from a real surface's. So may the line-up, where the crystals hardly bond.", "In r²SCAN's narrower gaps the two crystals' bands overlap, so charge that passes between them may make the offsets too small.", "The joined cell has rearranged, moving an atom of O in BaSrTi₂O₆ by 2.8 Å, and another search could end elsewhere."]}, "run_times": ["structure search with the learned potential PET-MAD and D3 (239 atoms): 871 s on 16 vCPUs (AMD EPYC).", "r²SCAN+rVV10 potentials and edges of a bulk crystal in our DFT code (3 atoms): 5 s on 16 vCPUs (AMD EPYC).", "HSE06 band edges of a bulk crystal in our DFT code (3 atoms): 75 s on 16 vCPUs (AMD EPYC).", "r²SCAN+rVV10 potentials and edges of a bulk crystal in our DFT code (10 atoms): 10 s on 16 vCPUs (AMD EPYC).", "HSE06 band edges of a bulk crystal in our DFT code (10 atoms): 11 s on 16 vCPUs (AMD EPYC).", "r²SCAN+rVV10 relaxation of a slab in our DFT code, 2 runs (99 to 239 atoms): 1,480 to 10,032 s each on 16 vCPUs (Intel Xeon).", "r²SCAN+rVV10 single point of a slab in our DFT code (239 atoms): 1,926 s on 60 vCPUs (Intel Xeon).", "r²SCAN+rVV10 single point of a slab in our DFT code (99 atoms): 1,733 s on 16 vCPUs (Intel Xeon).", "r²SCAN+rVV10 relaxation of a slab in our DFT code (140 atoms): 202 s on 16 vCPUs (Intel Xeon).", "r²SCAN+rVV10 single point of a slab in our DFT code (140 atoms): 149 s on 16 vCPUs (Intel Xeon)."]}